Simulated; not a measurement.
{"formula": "K2PdTe3O12", "space_group": "R-3m", "property": "effective masses", "method": {"name": "r²SCAN without spin–orbit coupling or phonons, as the bare bands' conductivity masses, averaged over each edge's carriers at 300 K", "program": "The DFT code and BoltzTraP2 26.3.1"}, "notes": ["A carrier's mass is the harmonic mean over directions.", "The distance to the next band is the least at one k-point, among the states within 0.1 eV of the edge.", "Spin–orbit coupling on its heavy atoms can change the masses markedly.", "Coordinates of k are in the reciprocal axes of the conventional cell.", "The remaining notes are on the crystal's structure and ground state.", "In our tests on compounds of Rh, Ir, Pd, Pt or Au with oxygen or a halogen, the gap in r²SCAN was typically 30 to 50% narrower than HSE06's, which may itself be too wide."], "caution": "Some of these results are doubtful; see the notes after them.", "structure": {"cell": {"a": 7.202, "c": 17.04}, "sites": [["K", "6c", 0, 0, 0.3709], ["Pd", "3a", 0, 0, 0], ["Te", "9d", 0.5, 0, 0.5], ["O", "18h", 0.1314, 0.8686, 0.1902], ["O", "18h", 0.1379, 0.8621, 0.942]], "relaxed_in": "r²SCAN", "starting_structure": "a guess, made by putting other elements into another crystal's structure, and relaxing or resizing it with learned potentials"}, "values": {"electron_mass_mₑ": 1.4, "electron_masses_by_direction_mₑ": {"in the ab plane": 1.1, "along c": 2.3}, "electron_density_of_states_mass_mₑ": 4.8, "effective_density_of_conduction_states_at_300_K_per_cm3": 2.6e+20, "conduction_bottom_at": "near k = (0.38, 0, 0.96)", "distance_to_the_next_conduction_band_eV": 0.35, "hole_mass_mₑ": 3.8, "hole_masses_by_direction_mₑ": {"in the ab plane": 5.3, "along c": 2.4}, "hole_density_of_states_mass_mₑ": 8.8, "effective_density_of_valence_states_at_300_K_per_cm3": 6.5e+20, "valence_top_at": "Γ", "distance_to_the_next_valence_band_eV": 0.0}, "ground_state": {"method": "r²SCAN", "program": "dft", "energy_above_hull_meV_per_atom": 0, "magnetic_order": "none"}, "notes_on_the_results": {"notes": ["Two bands meet at the valence top, to within 5 meV.", "The gap of these bands, 1.74 eV, is well under HSE06's with spin–orbit coupling, 3.00, so their edges may be other states than the real ones, or have other shapes."], "on_the_method": {"known_error": "We have no test on bands as narrow as its holes', whose masses depend strongly on the functional, and whose real carriers often hop as small polarons."}}, "run_times": {"this_property": ["r²SCAN single point with band energies, 2 runs (18 atoms, 50 k-points): 10 s (bands at 1 k-point) and 14 s (bands at 32 k-points) on 4 vCPUs (Intel Xeon).", "r²SCAN single point with band energies, 4 runs (18 atoms, 50 k-points): from 14 s (bands at 261 k-points) to 24 s (bands at 320 k-points) on 16 vCPUs (AMD EPYC), summing to 75 s.", "BoltzTraP2, band interpolation and Boltzmann transport (18 atoms, 4 bands, 450 irreducible k-points): 4 s on 4 vCPUs (Intel Xeon).", "Together these used 22 vCPU-minutes."]}}